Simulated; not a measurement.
{"series": "The size of Rh on a site of In in crystals with a gap, at the charge +1", "what_changes": "the host", "about": "These values are gathered from the members' own records, and the series may have further members that aren't given here. A pair of members is compared in the methods that have both. The methods disagree on it if two put it in opposite orders, each by more than any stated margin, and it's otherwise too close to tell if one is within that margin. Signs are counted likewise. A percentage is null where the mean size is within the margin. Agreement between methods doesn't show that they're right.", "quantities": [{"quantity": "the relaxation volume with the Fermi level tied to the conduction band's edge, in Å³", "methods_and_checks": ["Plane-wave PAW DFT, from supercells' stresses, with each method on its own lattice. Against measurements, and as a share of their mean size, HSE06 missed the volumes of 12 dopants in Si, Ge, GaAs and diamond by 20% on average, the pressure shifts of 16 levels in Si, Ge, GaAs and InP by 19%, and the traceless dipoles of 6 defects in Si and diamond by 26%, with every clear sign right. Most of those levels' shifts are largely the band's own. No other host was checked, and so no oxide or nitride."], "members": [{"member": "bixbyite In2O3", "HSE06": -0.8, "DD-r²SCAN": -0.7, "r²SCAN": -0.7}, {"member": "zinc-blende InP", "HSE06": -1.6, "DD-r²SCAN": -1.4, "r²SCAN": -1.9}], "agreement": {"margin": 0.7, "all methods": {"on_each_member's_sign": {"agree": 1, "disagree": 0, "too_close_to_tell": 1}, "on_each_pair's_order": {"agree": 0, "disagree": 0, "too_close_to_tell": 1}}, "DD-r²SCAN against HSE06": {"on_each_member's_sign": {"agree": 1, "disagree": 0, "too_close_to_tell": 1}, "on_each_pair's_order": {"agree": 0, "disagree": 0, "too_close_to_tell": 1}, "mean_difference": 0.15, "mean_absolute_difference_as_percent_of_the_mean_size": 12.5, "mean_absolute_difference_in_changes_between_members_as_percent_of_their_mean_size": 12.5}, "r²SCAN against HSE06": {"on_each_member's_sign": {"agree": 1, "disagree": 0, "too_close_to_tell": 1}, "on_each_pair's_order": {"agree": 1, "disagree": 0}, "mean_difference": -0.1, "mean_absolute_difference_as_percent_of_the_mean_size": 16.7, "mean_absolute_difference_in_changes_between_members_as_percent_of_their_mean_size": 50.0}}}]}